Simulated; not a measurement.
{"series": "Ordered monolayers: R = phenyl; bare Pd(111); 4.36 molecules per nm²", "what_changes": "the head", "about": "These values are gathered from the members' own records, and the series may have further members that aren't given here. A pair of members is compared in the methods that have both. The methods disagree on it if two put it in opposite orders, each by more than any stated margin, and it's otherwise too close to tell if one is within that margin. Signs are counted likewise. A percentage is null where the mean size is within the margin. Agreement between methods doesn't show that they're right.", "quantities": [{"quantity": "the energy of the equation, per molecule, in eV", "methods_and_checks": ["Plane-wave PAW DFT in VASP 6.6.1, at 0 K with no vibrations. rev-vdW-DF2 relaxed the structures, and r²SCAN+rVV10, optB88-vdW and BEEF-vdW are single points on those. These calculations missed our marks against measured monolayers, as their changes of work function are off by 69 to 87%, mostly too negative, and their energies are unchecked. A second, harder search of 55 random layers found a packing over 0.1 eV lower for 3 of them, by up to 0.3 eV (16%). It moved their changes of work function, which depend strongly on the packing, by about 0.14 eV (12%) on average, and by up to 1.6 eV."], "members": [{"member": "R–COOH → RCOO* + ½ H₂", "rev-vdW-DF2": -0.61, "r²SCAN+rVV10": -0.79, "optB88-vdW": -0.82, "BEEF-vdW": -0.19}, {"member": "R–NH₂ → RNH₂*", "note": "Not every molecule has a bond to the face, going by distances. A ring has leant over, and binds the metal through its own carbons, so its values are unlike an upright layer's, which in BEEF-vdW is often the lower.", "rev-vdW-DF2": -1.27, "r²SCAN+rVV10": -1.48, "optB88-vdW": -1.26, "BEEF-vdW": -0.49}, {"member": "R–PO(OH)₂ → RPO₃H* + ½ H₂", "note": "A run with spin in rev-vdW-DF2, on the relaxations' k-points, kept 0.5 μB a cell, which the values leave out.", "rev-vdW-DF2": -1.25, "r²SCAN+rVV10": -1.53, "optB88-vdW": -1.49, "BEEF-vdW": -0.59}, {"member": "R–SH → RS* + ½ H₂", "rev-vdW-DF2": -1.75, "r²SCAN+rVV10": -1.97, "optB88-vdW": -1.78, "BEEF-vdW": -1.06}], "agreement": {"margin": 0.1, "all methods": {"on_each_member's_sign": {"agree": 4, "disagree": 0}, "on_each_pair's_order": {"agree": 5, "disagree": 0, "too_close_to_tell": 1}}, "r²SCAN+rVV10 against rev-vdW-DF2": {"on_each_member's_sign": {"agree": 4, "disagree": 0}, "on_each_pair's_order": {"agree": 5, "disagree": 0, "too_close_to_tell": 1}, "mean_difference": -0.223, "mean_absolute_difference_as_percent_of_the_mean_size": 18.2, "mean_absolute_difference_in_changes_between_members_as_percent_of_their_mean_size": 9.0}, "optB88-vdW against rev-vdW-DF2": {"on_each_member's_sign": {"agree": 4, "disagree": 0}, "on_each_pair's_order": {"agree": 5, "disagree": 0, "too_close_to_tell": 1}, "mean_difference": -0.117, "mean_absolute_difference_as_percent_of_the_mean_size": 10.0, "mean_absolute_difference_in_changes_between_members_as_percent_of_their_mean_size": 27.0}, "BEEF-vdW against rev-vdW-DF2": {"on_each_member's_sign": {"agree": 4, "disagree": 0}, "on_each_pair's_order": {"agree": 5, "disagree": 0, "too_close_to_tell": 1}, "mean_difference": 0.637, "mean_absolute_difference_as_percent_of_the_mean_size": 52.3, "mean_absolute_difference_in_changes_between_members_as_percent_of_their_mean_size": 32.3}}}, {"quantity": "the change of work function, in eV", "methods_and_checks": ["Plane-wave PAW DFT in VASP 6.6.1, at 0 K with no vibrations. rev-vdW-DF2 relaxed the structures, and r²SCAN+rVV10, optB88-vdW and BEEF-vdW are single points on those. These calculations missed our marks against measured monolayers, as their changes of work function are off by 69 to 87%, mostly too negative, and their energies are unchecked. A second, harder search of 55 random layers found a packing over 0.1 eV lower for 3 of them, by up to 0.3 eV (16%). It moved their changes of work function, which depend strongly on the packing, by about 0.14 eV (12%) on average, and by up to 1.6 eV."], "members": [{"member": "R–COOH → RCOO* + ½ H₂", "rev-vdW-DF2": -1.57, "r²SCAN+rVV10": -1.5, "optB88-vdW": -1.52, "BEEF-vdW": -1.37}, {"member": "R–NH₂ → RNH₂*", "note": "Not every molecule has a bond to the face, going by distances. A ring has leant over, and binds the metal through its own carbons, so its values are unlike an upright layer's, which in BEEF-vdW is often the lower.", "rev-vdW-DF2": -2.12, "r²SCAN+rVV10": -2.09, "optB88-vdW": -2.08, "BEEF-vdW": -1.97}, {"member": "R–PO(OH)₂ → RPO₃H* + ½ H₂", "note": "A run with spin in rev-vdW-DF2, on the relaxations' k-points, kept 0.5 μB a cell, which the values leave out.", "rev-vdW-DF2": -1.82, "r²SCAN+rVV10": -1.7, "optB88-vdW": -1.75, "BEEF-vdW": -1.57}, {"member": "R–SH → RS* + ½ H₂", "rev-vdW-DF2": -1.87, "r²SCAN+rVV10": -1.79, "optB88-vdW": -1.81, "BEEF-vdW": -1.65}], "agreement": {"margin": 0.3, "all methods": {"on_each_member's_sign": {"agree": 4, "disagree": 0}, "on_each_pair's_order": {"agree": 1, "disagree": 0, "too_close_to_tell": 5}}, "r²SCAN+rVV10 against rev-vdW-DF2": {"on_each_member's_sign": {"agree": 4, "disagree": 0}, "on_each_pair's_order": {"agree": 1, "disagree": 0, "too_close_to_tell": 5}, "mean_difference": 0.075, "mean_absolute_difference_as_percent_of_the_mean_size": 4.1, "mean_absolute_difference_in_changes_between_members_as_percent_of_their_mean_size": null}, "optB88-vdW against rev-vdW-DF2": {"on_each_member's_sign": {"agree": 4, "disagree": 0}, "on_each_pair's_order": {"agree": 1, "disagree": 0, "too_close_to_tell": 5}, "mean_difference": 0.055, "mean_absolute_difference_as_percent_of_the_mean_size": 3.0, "mean_absolute_difference_in_changes_between_members_as_percent_of_their_mean_size": null}, "BEEF-vdW against rev-vdW-DF2": {"on_each_member's_sign": {"agree": 4, "disagree": 0}, "on_each_pair's_order": {"agree": 1, "disagree": 0, "too_close_to_tell": 5}, "mean_difference": 0.205, "mean_absolute_difference_as_percent_of_the_mean_size": 11.1, "mean_absolute_difference_in_changes_between_members_as_percent_of_their_mean_size": null}}}]}